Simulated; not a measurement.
{"reaction": "Pt(MeCp)(CH3)3 + F → Pt(MeCp)(CH2)(CH3)2 + HF", "what": "Abstraction in the gas: F takes H from C.", "abbreviations": {"MeCp": "methylcyclopentadienyl, C6H7"}, "about": "One reaction of two uncharged molecules in the gas. The first is a precursor for atomic layer or chemical vapour deposition, a fragment of one or the product of its earlier exchanges, and the other a co-reactant, etchant, by-product or radical that it may meet. Such reactions run where doses overlap, and are only analogues of those on a surface. The reaction was listed by rule, so the same pair may react faster in another way, and its molecules may never have been made. Each is taken as a monomer, though some, such as BH3 and many of Al's, dimerise. Formulas show which atoms are joined, and no multiple bonds.", "method": {"program": "PySCF 2.15.1, in Gaussian basis sets with density fitting. Elements beyond Kr have scalar-relativistic core potentials, and lighter ones no relativity.", "search": "The learned potential OrbMol-v2 searched each molecule's shapes, conformers and spins. It sought the path from random guesses with the bonds half made, and by drawing the free molecules together, and followed each saddle down on both sides. Isomers of one complex are taken to interconvert freely.", "structures": "The lowest few forms of each molecule and the lowest path's saddles were relaxed in ωB97X-D3(BJ), in def2-TZVP with def2-SVP on C and H. So were that path's intermediates, and the reactants' complex and the deepest one where the potential binds them by over 34 kJ/mol, in one whole spin. That functional also gave the harmonic vibrations (by finite differences), the dipoles, the Mayer bond orders and the Hirshfeld charges, whose free atoms are spherical, spin-restricted Hartree–Fock ones.", "energies": "Single points on those structures in def2-TZVPD, with no counterpoise correction. ωB97M-V is the main method, and each molecule has the spin that is lowest in it. Open shells are unrestricted, and so is a singlet saddle, pair's complex or molecule with a partly filled d shell, where ωB97X-D3(BJ) finds that lower. Those states were tested for stability only in that functional, from which the others start. The d⁰ molecules of Cr, Ru and Os were tested too, unless a doubt says otherwise, but are taken as open shells only where all four functionals prefer that by 8 kJ/mol or more, since exact exchange favours it. Other singlet molecules are restricted and untested. r²SCAN has no exact exchange, and usually puts barriers too low. Spin–orbit coupling is left out, but for the levels of free O, OH and halogen atoms, which are from separate first-order PBE0 runs in our DFT code.", "thermal_terms": "Ideal gases at 1 bar, of rigid rotors with unscaled harmonic vibrations, each in one conformer. The entropy of modes under about 100 cm⁻¹ is damped by Grimme's formula. All the methods share these terms.", "rates": "Transition-state theory from the free reactants over each saddle, with Eckart's tunnelling. That is in series with their meeting, as hard spheres 5 Å across, and with the products' parting, by detailed balance with such a meeting (or for a single product, with its falling apart at kT/h). They're forward rates, in the limit of high pressure, with any complex in a steady state. An error of 10 kJ/mol changes one eightfold at 300 °C. The shared entropies' error can be tenfold too, and isn't in the spread."}, "known_errors": ["Against measurements on small molecules, ωB97M-V missed three of our five marks. Its reaction enthalpies are off by 7 kJ/mol on average (8%) in 27 cases with no transition metal, which passed, and by 20 (24%) in 14 with one, which missed. Its 16 rates of abstraction are off threefold on average, which passed. Its 12 other rates are off twentyfold, and their changes between like cases by 106%, which missed. The worst are its only two of transition metals: Ti(NMe2)4 with NH3 is ten million times too slow, for no known reason, and Fe(CO)4 with H2, which changes spin, 20,000 times too fast. Its 20 activation energies are off by 7 kJ/mol (42%), which missed. In that order CCSD(T), which lacks that Ti case, is off by 6%, 16%, elevenfold, eightfold and 21%. Four more cases have no calculated rate. Nearly all the rates are of silanes and germanes, and none is of Mo, W, Ru, Rh or Ir, nor of an exchange between centres, a silylation, an addition to an oxo or a transfer of O.", "In 47 random cases with a rate, most of them small, a separate search from other random starts gave one over ten times higher in 1 (2%), by 300,000 times, and over ten times lower in 2.", "DFT refines only the potential's lowest saddle for a stage, unless that fails. "], "molecules": {"Pt(MeCp)(CH3)3": {"spin": "singlet", "reacting_bonds": ["C–H 1.10 Å, order 0.96"], "charges_e": ["Pt +0.49", "C -0.22"], "dipole_D": 1.75, "symmetry_number": 1}, "F": {"spin": "doublet", "dipole_D": 0.0, "symmetry_number": 1}, "Pt(MeCp)(CH2)(CH3)2": {"spin": "doublet", "charges_e": ["Pt +0.49"], "dipole_D": 1.93, "symmetry_number": 1}, "HF": {"spin": "singlet", "reacting_bonds": ["F–H 0.93 Å, order 0.97"], "charges_e": ["F -0.22"], "dipole_D": 1.9, "symmetry_number": 1}}, "reaction_enthalpy_at_298_K_kJ_mol": {"ωB97M-V": -143.2, "PW6B95-D3(BJ)": -145.2, "PBE0-D3(BJ)": -146.8, "r²SCAN-D4": -160.6, "range": "17.4 kJ/mol, 12% of their mean size", "signs": "agree"}, "of_which_zero_point_kJ_mol": -12.3, "reaction_entropy_at_298_K_J_mol_K": 20.0, "ωB97M-V_reaction_free_energy_at_1_bar_kJ_mol": {"100 °C": -151.0, "200 °C": -153.5, "300 °C": -156.2, "400 °C": -158.9}, "paths": [{"whole_spin": "doublet", "tries": 88, "path": "The lowest found. A lower one may exist.", "stages": [{"no_barrier": "On the potential the free reactants can fall together into the products' complex with no barrier. ωB97X-D3(BJ) single points at 18 places on that approach, from +9 to -162 kJ/mol over those molecules in their lowest spins, show none over 4 kJ/mol, though one between two of them wouldn't show, and that functional and basis tend to bind more than ωB97M-V does."}], "lowest_complexes_found": [{"what": "the reactants' complex", "enthalpy_over_the_free_reactants_at_298_K_kJ_mol": {"ωB97M-V": -184.5, "PW6B95-D3(BJ)": -184.2, "PBE0-D3(BJ)": -181.8, "r²SCAN-D4": -220.0, "range": "38.2 kJ/mol, 20% of their mean size", "signs": "agree"}, "entropy_at_298_K_J_mol_K": -113.6, "parting": ["C–H 1.10 Å, order 0.95"], "forming": ["F–H 2.51 Å, order 0.00"], "other_bonds_between_the_two": ["Pt–F 2.04 Å, order 0.50"], "charge_on_the_first_reactants_atoms_e": 0.4, "spin_on_them": 0.98}, {"what": "the products' complex", "enthalpy_over_the_free_reactants_at_298_K_kJ_mol": {"ωB97M-V": -177.5, "PW6B95-D3(BJ)": -181.1, "PBE0-D3(BJ)": -184.7, "r²SCAN-D4": -200.5, "range": "23.0 kJ/mol, 12% of their mean size", "signs": "agree"}, "entropy_at_298_K_J_mol_K": -118.6, "parting": ["C–H 1.89 Å, order 0.19"], "forming": ["F–H 0.96 Å, order 0.86"], "charge_on_the_first_reactants_atoms_e": 0.25, "spin_on_them": 0.95}]}], "rates": {"no_saddle": "The methods enter only by the reaction's free energy, so their agreement says nothing of the rate's error.", "°C": [100, 200, 300, 400], "log10_rate_constant_cm3_per_molecule_and_s": {"hard spheres": [-9.3, -9.2, -9.2, -9.2]}, "ωB97M-V_log10_chance_per_collision": [0.0, 0.0, 0.0, 0.0], "ωB97M-V_limited_at_300_°C_by": "the reactants' meeting, so this is only a ceiling, and the need to line up can make the real rate far lower"}, "run_times": ["search over shapes, conformers and spins, with the learned potential OrbMol-v2, 2 runs (25 to 26 atoms): 144 to 195 s each on 16 vCPUs (AMD EPYC).", "ωB97X-D3(BJ) relaxations and vibrations, and single points in four functionals, in PySCF, 2 runs (25 to 26 atoms): 2,424 to 4,001 s each on 8 vCPUs (AMD EPYC, Intel Xeon).", "ωB97X-D3(BJ) relaxations and vibrations, and single points in four functionals, in PySCF, 2 runs (1 to 2 atoms): 7 to 10 s each on 4 vCPUs (AMD EPYC, Intel Xeon).", "search over shapes, conformers and spins, with the learned potential OrbMol-v2 (2 atoms): 12 s on 4 vCPUs (AMD EPYC).", "search for a reaction's path, with the learned potential OrbMol-v2 (27 atoms): 1,265 s on 16 vCPUs (AMD EPYC).", "ωB97X-D3(BJ) single points along a path, in PySCF (27 atoms): 2,594 s on 8 vCPUs (AMD EPYC).", "ωB97X-D3(BJ) relaxation of a complex, its vibrations, and single points in four functionals, in PySCF, 2 runs (27 atoms): 5,341 to 6,308 s each on 8 vCPUs (AMD EPYC)."]}